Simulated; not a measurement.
{"formula": "RaMgCr2O8", "space_group": "P-3m1", "property": "band gap", "method": {"name": "HSE06, without phonons or spin–orbit coupling, but for the values that name the coupling", "program": "dft", "known_error": "We have no test on chromates, and in our tests on 35 oxides of other early transition metals with wide gaps, HSE06 lay 1.0 eV above the measured edge of absorption on average."}, "notes": ["The chromate ion also absorbs light below this gap, by an excitation within the ion, so the gap is no edge of absorption.", "The change that spin–orbit coupling makes to the gap is from HSE06 made self-consistent with it.", "The remaining notes are on the crystal's structure and ground state.", "Nearly all the compounds of Ra from which the hull is built are copies of like elements' compounds, so a missing competing phase is likelier than usual."], "structure": {"cell": {"a": 5.46, "c": 7.433}, "sites": [["Ra", "1a", 0, 0, 0], ["Mg", "1b", 0, 0, 0.5], ["Cr", "2d", "1/3", "2/3", 0.2573], ["O", "2d", "1/3", "2/3", 0.0377], ["O", "6i", 0.1687, 0.8313, 0.3256]], "relaxed_in": "r²SCAN", "starting_structure": "a guess, made by putting other elements into another crystal's structure, with its cell estimated from like compounds, by learned potentials and a fit to DFT's volumes"}, "values": {"band_gap_eV": 4.0, "gap_type": "direct", "valence_top_at": "Γ", "conduction_bottom_at": "Γ", "least_direct_gap_eV": 4.0, "band_gap_with_spin_orbit_eV": 4.0, "least_direct_gap_with_spin_orbit_eV": 4.0}, "ground_state": {"method": "r²SCAN", "program": "dft", "energy_above_hull_meV_per_atom": 4, "band_gap_eV": 2.88, "band_gap_with_spin_orbit_eV": 2.88, "magnetic_order": "none"}, "run_times": {"this_property": ["HSE06 single point with band energies (12 atoms, 75 k-points, bands at 6 k-points): 18 s on 16 vCPUs (AMD EPYC).", "HSE06 single point (12 atoms, 18 k-points): 7 s on 16 vCPUs (Intel Xeon).", "HSE06+SOC single point (12 atoms, 18 k-points): 2.5 min on 16 vCPUs (Intel Xeon).", "Together these used 46 vCPU-minutes."]}}